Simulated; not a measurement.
{"formula": "LaIrCN", "space_group": "P4/nmm", "property": "orbital make-up of the electronic states", "method": {"name": "r²SCAN, with Löwdin's projections of the states", "program": "our DFT code", "known_error": "In our tests on 61 crystals, our DFT code and VASP agreed within 0.05 eV on a centre and 1 point on a share nine times in ten, but another choice of orbitals often changes a share by 10 to 60% of itself, and typically moves a centre by 0.1 eV, or by 0.3 for an early metal's d and 0.7 for a metal's p."}, "notes": ["Our DFT code projects the states on free atoms' orbitals, made orthogonal by Löwdin's method, and our own script averages over energy, so counts and shares are approximate.", "A shell's centre is the mean energy of the middle 80% of its filled states, over all its element's atoms, and its marks are the means around their 10% and 90% points. Its count includes its share of the bonds, so a formally empty shell has one too.", "What a shell has below the lowest energy that is counted, as in the 2s bands of N, O and F, is left out, so its count can be short.", "Energies are from the Fermi level, and states are counted down to −12 eV. A shell may have gaps between its marks, so its centre is a mean and needn't be a level. Weight in a distant band can pull a mark far out, and the centre too.", "Densities of states are of both spins, and are converged to about 5%, except beside narrow peaks and in dips. Those at the Fermi level are averaged over about 0.1 eV, so beside a steep edge they take in its tail.", "The rest of the states lies in shells that aren't named, such as most elements' outer s, or in no orbital, as between the atoms. Most metals' empty p shells aren't projected on, so their neighbours' counts and shares take in part of that weight.", "The d shell of La is wide enough to take in part of the neighbours' states, so its weight in the filled states and at the Fermi level can be too high.", "The f shell of La is empty in the free atom, so its count is mixed in from other states, and its weight in the filled states and at the Fermi level depends much on the projection.", "These states are calculated without spin–orbit coupling, which would split Ir 5d."], "structure": {"origin_choice": 2, "cell": {"a": 3.811, "c": 7.603}, "sites": [["La", "2c", 0.25, 0.25, 0.3279], ["Ir", "2a", 0.75, 0.25, 0], ["C", "2c", 0.25, 0.25, 0.8459], ["N", "2c", 0.25, 0.25, 0.6647]], "relaxed_in": "r²SCAN", "starting_structure": "a guess, made by putting other elements into a known structure and scaling its cell"}, "values": {"filled_shells": {"La 5d": {"electrons_per_atom": 1.8, "centre_eV": -3.73, "lower_mark_eV": -7.9, "upper_mark_eV": -0.5}, "La 4f": {"electrons_per_atom": 0.2, "centre_eV": -2.84, "lower_mark_eV": -7.1, "upper_mark_eV": -0.3}, "Ir 5d": {"electrons_per_atom": 7.8, "centre_eV": -3.84, "lower_mark_eV": -7.6, "upper_mark_eV": -1.5}, "C 2p": {"electrons_per_atom": 2.8, "centre_eV": -6.69, "lower_mark_eV": -9.7, "upper_mark_eV": -2.5}, "N 2p": {"electrons_per_atom": 3.8, "centre_eV": -4.97, "lower_mark_eV": -7.6, "upper_mark_eV": -2.4}}, "states_at_the_fermi_level_per_eV_per_atom": 0.26, "mean_states_per_eV_per_atom_in_ranges_from_the_fermi_level": {"−1.5 to 0 eV": 0.26, "−0.3 to 0 eV": 0.26, "0 to 0.3 eV": 0.29, "0 to 1.5 eV": 0.39}, "shares_at_the_fermi_level_percent": {"La 5d": 37, "Ir 5d": 28, "C 2p": 10, "La 4f": 9, "N 2p": 7, "the rest": 9}, "states_at_the_fermi_level_per_eV_per_atom_of_its_element": {"La 5d": 0.39, "La 4f": 0.097, "Ir 5d": 0.3, "C 2p": 0.1, "N 2p": 0.07}}, "ground_state": {"method": "r²SCAN", "program": "our DFT code", "energy_above_hull_meV_per_atom": 192, "magnetic_order": "none"}, "notes_on_the_results": {"notes": ["Within 1.5 eV of the Fermi level the density of states, per eV and atom and averaged over about 0.1 eV, is highest (0.70) at the upper end of that range. Within 1.5 eV of the Fermi level it is lowest (0.16) at −0.95 eV."]}, "run_times": {"this_property": ["Our DFT code, r²SCAN single point with density of states (8 atoms, 405 k-points, 2,601-point k-mesh for the density of states): 34 s on 4 vCPUs (AMD EPYC)."]}}